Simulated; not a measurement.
{"material": "P-3m1 SbTe(0001) on I4/mmm Sr₂TiO₄(001)", "family": "junctions of semiconductors and insulators", "design": {"substrate": "Sr2TiO4", "film": "SbTe", "fit": 1}, "method": "Our DFT code. r²SCAN+rVV10 with PAW at 480 eV and a dipole correction, on two stoichiometric slabs that meet at one interface, in vacuum. A metal's slab is about 12 Å thick, and another's about 18 to 22 Å, or less in the densest crystals. The learned potential PET-MAD, with D3, thins the strained film, relaxes each slab's far face, and searches the placings of a few stored endings. It moves a magnetic metal, and some other magnets, only as a whole, and those thin as a usual metal does. For up to three pairs of endings, DFT then relaxes up to 6 Å on each side of the interface, with the rest of the film rigid, and the same atoms of each slab alone. The values are those of the pair with the highest work of separation less the cost of its two cuts, which is the potential's less what the bare slabs gain in DFT. Band edges are the unstrained bulk crystals' in HSE06, plus spin–orbit shifts from r²SCAN in VASP where an element is as heavy as Cu (in a magnet, only with Se, Br, Te or I). They are lined up by the atoms' potentials in each slab's middle, and followed to the interface along any field there. Where a metal's carriers enter r²SCAN's own bands, they are read just behind the relaxed atoms. The crystals were relaxed once beforehand in VASP's r²SCAN+rVV10, and PET-MAD ranked their faces.", "check_against_measurements": {"summary": "The valence offsets were compared with published measurements on 103 pairs, whatever face was measured, and the conduction offsets on 40, many of them derived from measured gaps. They were 0.91 and 0.93 eV off (root mean square). Half of the valence offsets were within 0.38 eV, but 19 missed by over 1 eV, and the worst by 3.9 eV. Sorted afterwards, those with a face that is said to be made neutral by a partly filled plane, or with a warning of a field, did no better than predicting no change, and those with a gap of over 6 eV were about 1.2 eV off. The work and the dipole are unchecked. About a fifth of the library was added after this comparison: most of its magnets, ordered alloys and semimetals, every crystal of over 24 atoms, and those with Pr, Nd or a noble gas.", "properties": {"valence offset": {"bar": "missed, with a mean error in a change of 0.92 eV, against a bar of 0.35 and 1.76 for predicting no change", "least_change_taken_as_resolved": "0.95 eV"}, "conduction offset": {"bar": "missed, with a mean error in a change of 0.70 eV, against a bar of 0.35 and 1.42 for predicting no change", "least_change_taken_as_resolved": "0.95 eV"}}}, "known_limit": "Our DFT code often warns that a k-mesh, which is shifted off Γ, lacks the crystal's symmetry. For 107 bulk crystals with that warning, the HSE06 gaps were within 0.1 eV of VASP's. Its effect on the slabs is untested.", "no_result": "The band edges of bulk SbTe couldn't be calculated, so no DFT was run on the interface. The electrons did not reach self-consistency.", "run_times": ["r²SCAN+rVV10 potentials and edges of a bulk crystal in our DFT code, 2 runs (7 to 12 atoms): 4 to 6 s each on 16 vCPUs (AMD EPYC).", "HSE06 band edges of a bulk crystal in our DFT code, 2 runs (7 to 12 atoms): 5 to 38 s each on 16 vCPUs (AMD EPYC).", "structure search with the learned potential PET-MAD and D3 (252 atoms): 420 s on 16 vCPUs (AMD EPYC)."]}